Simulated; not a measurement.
{"formula": "Li2MnPoO6", "space_group": "Pnn2", "property": "Bader charges", "method": {"name": "r²SCAN, with Bader's analysis of the density", "program": "our DFT code", "known_error": "In our tests on over 100 crystals, our DFT code's and VASP's mean charges of an element differed by 0.01 e in the median, and by about 0.3 e at most, in perchlorates, where our DFT code's match a calculation with all the electrons."}, "notes": ["A Bader charge is not an oxidation state: in a salt it's usually smaller, and in an alloy it also counts how the atoms share the space.", "Our own script averages the atoms' charges, and gives any maximum of the density on a bond between two like atoms of a non-metal or metalloid to those atoms.", "The values leave out spin–orbit coupling.", "The remaining notes are on the crystal's structure and ground state.", "Nearly all the compounds of Po from which the hull is built are copies of like elements' compounds, so a missing competing phase is likelier than usual.", "r²SCAN can choose the wrong magnetic order, or give one to a crystal that really has none."], "caution": "The crystal's structure or ground state is in some doubt; see the notes after the results.", "values": {"mean_charges_e": {"Li": 0.91, "Mn": 2.01, "Po": 2.96, "O": -1.13}, "mean_basin_volumes_Å3": {"Li": 3.0, "Mn": 6.7, "Po": 12.0, "O": 13.5}}, "structure": {"cell": {"a": 4.888, "b": 5.126, "c": 8.425}, "sites": [["Li", "2a", 0, 0, 0], ["Li", "2b", 0, 0.5, 0.3851], ["Mn", "2a", 0, 0, 0.5958], ["Po", "2b", 0, 0.5, 0.7858], ["O", "4c", 0.2044, 0.3092, 0.6015], ["O", "4c", 0.2081, 0.8424, 0.7619], ["O", "4c", 0.2347, 0.8358, 0.4437]], "relaxed_in": "r²SCAN", "starting_structure": "a guess, made by putting other elements into another crystal's structure, with its cell estimated from like compounds, by learned potentials and a fit to DFT's volumes"}, "ground_state": {"method": "r²SCAN", "program": "our DFT code", "energy_above_hull_meV_per_atom": 97, "magnetic_order": "antiferromagnetic"}, "notes_on_the_results": {"notes": ["The remaining notes are on the crystal's structure and ground state.", "Without a U, the gap in r²SCAN of a compound with moments on an open d shell can be several times too narrow."]}, "run_times": {"this_property": ["Our DFT code, r²SCAN single point with Bader charges (40 atoms, 96 k-points, spin-polarised): 25 s on 16 vCPUs (AMD EPYC)."]}}